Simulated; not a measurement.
{"formula": "AgGa5Te8", "space_group": "C2", "property": "Seebeck coefficient against doping and temperature", "of": {"carriers": "electrons"}, "method": {"name": "Boltzmann equation at a constant relaxation time, on r²SCAN's bands with spin–orbit coupling and without rVV10", "program": "The DFT code and BoltzTraP2 26.3.1", "known_error": "In our tests on 18 doped crystals with gaps under 1 eV in r²SCAN, it missed 76 measured coefficients by 24 μV/K in the median, and nine in ten by under 100. Our checks add no k-points between the lines that a note describes, so a value can occasionally be off by several times what they show, above all where many bands cross near an edge, as in a supercell."}, "notes": ["The undoped values hang on the gap, and the coefficient above all on the assumption that electrons and holes have the same relaxation time. At 300 K they hold only for a perfect crystal, since a real one's defects can outnumber so few carriers.", "Each mass is that of one parabolic band with as many electrons and the same conductivity or Seebeck coefficient. Those are of the electrons alone, and count the undoped crystal's own among them.", "The values without an axis are for grains of all orientations side by side. In so low a symmetry the axes are the conductivity's principal ones, which are found anew at each doping and temperature.", "While one sign of carrier conducts, the coefficient depends on how the relaxation time changes with energy, and not on its length. The second set of values has scattering in proportion to the density of states, which in doped crystals missed measurements by more, nearly always falling short, and sometimes had the wrong sign.", "Doping only moves the Fermi level in the static crystal's bands, which is crude at 10²¹ per cm³. Phonon drag and polarons are left out, and whether the crystal can be so doped or so heated isn't calculated.", "The remaining notes are on the crystal's structure and ground state.", "The ground state's two gaps alone don't show whether spin–orbit coupling has inverted the bands.", "r²SCAN+rVV10 puts Cu's and Ag's filled d levels too high, so such a compound's gap is typically 0.6 to 1.1 eV too narrow, and can close.", "With spin–orbit coupling a gap in r²SCAN+rVV10 is usually too narrow, unless the bands are inverted, so it needn't be nearer the real one than the gap without."], "caution": "Some of these results are doubtful; see the notes after them.", "values": {"net_doping_per_cm3": [1e+18, 1e+19, 1e+20, 1e+21], "seebeck_coefficient_microvolt_per_K": {"300 K": [-262, -120, -52, null], "600 K": [-185, -212, -100, null], "900 K": [-127, -183, -141, null]}, "seebeck_coefficient_with_scattering_by_density_of_states_microvolt_per_K": {"300 K": [-195, -43, -18, null], "600 K": [-194, -112, -33, null], "900 K": [-151, -135, -53, null]}, "seebeck_coefficient_by_axis_microvolt_per_K": {"best conducting": {"300 K": [-264, -118, -50, null], "600 K": [-208, -207, -98, null], "900 K": [-158, -197, -139, null]}, "second": {"300 K": [-255, -119, -56, null], "600 K": [-161, -213, -107, null], "900 K": [-103, -173, -150, null]}, "third": {"300 K": [-265, -126, -52, null], "600 K": [-177, -216, -98, null], "900 K": [-111, -174, -133, null]}}, "conductivity_over_relaxation_time_1e18_per_ohm_m_s": {"300 K": [0.16, 1.4, 10, null], "600 K": [0.4, 1.3, 9.6, null], "900 K": [1.4, 1.8, 9.0, null]}, "conductivity_over_relaxation_time_by_axis_1e18_per_ohm_m_s": {"best conducting": {"300 K": [0.21, 1.9, 12, null], "600 K": [0.5, 1.6, 12, null], "900 K": [1.6, 2.2, 11, null]}, "second": {"300 K": [0.15, 1.2, 9.2, null], "600 K": [0.36, 1.1, 8.9, null], "900 K": [1.3, 1.7, 8.5, null]}, "third": {"300 K": [0.13, 1.1, 8.8, null], "600 K": [0.33, 1.1, 8.3, null], "900 K": [1.2, 1.6, 7.6, null]}}, "undoped_seebeck_coefficient_microvolt_per_K": {"300 K": -201, "600 K": -138, "900 K": -117}, "undoped_seebeck_coefficient_with_scattering_by_density_of_states_microvolt_per_K": {"300 K": -339, "600 K": -200, "900 K": -153}, "undoped_seebeck_coefficient_by_axis_microvolt_per_K": {"best conducting": {"300 K": -209, "600 K": -171, "900 K": -150}, "second": {"300 K": -188, "600 K": -107, "900 K": -92}, "third": {"300 K": -203, "600 K": -125, "900 K": -101}}, "undoped_conductivity_over_relaxation_time_1e18_per_ohm_m_s": {"300 K": 0.015, "600 K": 0.35, "900 K": 1.4}, "undoped_conductivity_over_relaxation_time_by_axis_1e18_per_ohm_m_s": {"best conducting": {"300 K": 0.02, "600 K": 0.43, "900 K": 1.6}, "second": {"300 K": 0.014, "600 K": 0.32, "900 K": 1.3}, "third": {"300 K": 0.012, "600 K": 0.29, "900 K": 1.2}}, "undoped_carriers_of_each_sign_per_cm3": {"300 K": 6.9e+16, "600 K": 2e+18, "900 K": 9.4e+18}, "fermi_level_above_the_conduction_band_bottom_eV": {"300 K": [-0.01, 0.09, 0.27, null], "600 K": [-0.04, 0.05, 0.25, null], "900 K": [-0.02, 0.02, 0.22, null]}, "conductivity_mass_in_electron_masses": {"300 K": [0.17, 0.2, 0.28, null], "600 K": [0.21, 0.23, 0.29, null], "900 K": [0.26, 0.27, 0.31, null]}, "seebeck_mass_in_electron_masses": {"300 K": [0.16, 0.21, 0.38, null], "600 K": [0.24, 0.27, 0.39, null], "900 K": [0.32, 0.33, 0.41, null]}, "highest_power_factor_over_relaxation_time_1e10_W_per_m_K2_s": {"300 K": 2.9, "600 K": 9.7, "900 K": 19}, "doping_at_that_power_factor_per_cm3": {"300 K": 5e+19, "600 K": 1e+20, "900 K": 2e+20}, "seebeck_coefficient_at_that_power_factor_microvolt_per_K": {"300 K": -71, "600 K": -99, "900 K": -113}, "with_a_coefficient_of_at_least_100_microvolt_per_K": {"highest_power_factor_over_relaxation_time_1e10_W_per_m_K2_s": {"300 K": 2.4, "600 K": 9.7}, "doping_at_that_power_factor_per_cm3": {"300 K": 2e+19, "600 K": 1e+20}, "seebeck_coefficient_at_that_power_factor_microvolt_per_K": {"300 K": -101, "600 K": -100}}, "gap_of_these_bands_eV": 0.2}, "structure": {"cell": {"a": 8.497, "b": 11.877, "c": 8.516, "beta": 90.36}, "sites": [["Ag", "2a", 0, 0, 0], ["Ga", "2a", 0, 0.4835, 0], ["Ga", "2b", 0, 0.01, 0.5], ["Ga", "2b", 0, 0.4949, 0.5], ["Ga", "4c", 0.2358, 0.2465, 0.2515], ["Te", "4c", 0.0073, 0.6277, 0.2477], ["Te", "4c", 0.0265, 0.1368, 0.7435], ["Te", "4c", 0.2435, 0.8669, 0.4822], ["Te", "4c", 0.2477, 0.3569, 0.9876]], "relaxed_in": "r²SCAN+rVV10", "starting_structure": "a guess, made by putting other elements into another crystal's structure, and relaxing or resizing it with learned potentials"}, "ground_state": {"method": "r²SCAN+rVV10", "program": "dft", "energy_above_hull_meV_per_atom": 0, "magnetic_order": "none"}, "notes_on_the_results": {"notes": ["The undoped crystal's own electrons and holes change the coefficient by 10 μV/K or more up to 10¹⁹ per cm³ at 600 K and up to 10¹⁹ at 900 K, and the second set's often at heavier doping and lower temperature too. Those values hang on the gap, and on giving electrons and holes the same relaxation time. r²SCAN usually makes a gap too narrow. HSE06 gives these bands a gap of 0.56 eV.", "The bands have a gap of 0.20 eV, against a gap of 0.36 eV without spin–orbit coupling.", "Within 0.3 eV of their bottom, the conduction bands have minima at Γ (one valley) and at the zone-boundary point k = (0, 1, 0) (one valley, 0.13 eV higher). Here k is in the reciprocal axes of the conventional cell. Valleys with a barrier of under 15 meV between them count as one. Where two bands cross, the interpolation can make the crossing look like a valley.", "The sums count the calculated bands' states within 1.2 eV of the band edges, with BoltzTraP2's limit on the Fermi function's argument (fd._FD_XMAX) set to 60. For the second set, our script finds the mean squared velocity at each energy in bins of 0.005 meV, on up to eight randomly shifted k-meshes.", "BoltzTraP2 interpolated the bands from 781 k-points that symmetry leaves distinct, and misses further points near the edges by about 1 meV. The crystal's lattice planes lie up to 8.5 Å apart, so each k-point near a band edge was put on a line of 20 across the zone, at right angles to those planes. As a check, the sums were repeated with lines of half as many, and with a Fourier series that is smoother from one line to the next, and on a coarser mesh of the interpolated bands, each time with other random shifts. That changes the given tables of Seebeck coefficients and conductivities by 2% or less, with a coefficient's size taken as at least 86 μV/K and at most 500.", "A null Seebeck coefficient at one doping is where the Fermi level would lie over 0.5 eV beyond the gap, which wasn't calculated.", "The highest power factor is sought among the dopings of 10¹⁷ to 10²¹ per cm³ that give the coefficient the carriers' own sign, and leave the Fermi level within 0.5 eV of the gap. At 300 and 600 K its coefficient is under 100 μV/K in size, so the carriers' own conduction of heat would leave a poor thermoelectric.", "The remaining notes are on the crystal's structure and ground state.", "An estimate puts this formula's other structure higher. It rests on a stored DFT result in the DFT code's r²SCAN, shifted by a fit to the scale of the DFT code's r²SCAN+rVV10. Only the shift depends on a structure that a learned potential relaxed."]}, "run_times": {"this_property": ["r²SCAN single point (14 atoms, 24 k-points): 19 s on 4 vCPUs (AMD EPYC).", "r²SCAN single point (14 atoms, 5×5×5 k-mesh): 33 s on 16 vCPUs (Intel Xeon).", "r²SCAN single point with band energies, 2 runs (14 atoms, 63 k-points): 20 s (bands at 13 k-points) and 42 s (bands at 113 k-points) on 16 vCPUs (AMD EPYC).", "r²SCAN single point with band energies (14 atoms, 63 k-points, bands at 5 k-points): 43 s on 4 vCPUs (AMD EPYC).", "r²SCAN+SOC single point with band energies, 4 runs (14 atoms, 48 k-points): from 19 s (bands at 5 k-points) to 2.4 min (bands at 45 k-points) on 16 vCPUs, summing to 4.6 min.", "r²SCAN+SOC single point with band energies, 4 runs (14 atoms, 48 k-points): from 6.2 min (bands at 152 k-points) to 15 min (bands at 153 k-points) on 16 vCPUs (Intel Xeon), summing to 44 min.", "BoltzTraP2, band interpolation and Boltzmann transport, 4 runs (14 atoms, 18 bands): from 62 s to 2.4 min (both of those: 781 irreducible k-points) on 4 vCPUs (AMD EPYC), summing to 7.1 min.", "BoltzTraP2, band interpolation and search for valleys (14 atoms, 18 bands, 176 irreducible k-points): 16 s on 4 vCPUs (AMD EPYC).", "Together these used 14 vCPU-hours."]}}